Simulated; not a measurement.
{"formula": "CaInBi", "space_group": "Cmcm", "property": "orbital make-up of the electronic states", "method": {"name": "r²SCAN+rVV10, with Löwdin's projections of the states", "program": "our DFT code", "known_error": "In our tests on 61 crystals, our DFT code and VASP agreed within 0.05 eV on a centre and 1 point on a share nine times in ten, but another choice of orbitals often changes a share by 10 to 60% of itself, and typically moves a centre by 0.1 eV, or by 0.3 for an early metal's d and 0.7 for a metal's p."}, "notes": ["Our DFT code projects the states on free atoms' orbitals, made orthogonal by Löwdin's method, and our own script averages over energy, so counts and shares are approximate.", "A shell's centre is the mean energy of the middle 80% of its filled states, over all its element's atoms, and its marks are the means around their 10% and 90% points. Its count includes its share of the bonds, so a formally empty shell has one too.", "Energies are from the Fermi level, and states are counted down to −17 eV. A shell may have gaps between its marks, so its centre is a mean and needn't be a level. Weight in a distant band can pull a mark far out, and the centre too.", "Densities of states are of both spins, and are converged to about 5%, except beside narrow peaks and in dips. Those at the Fermi level are averaged over about 0.1 eV, so beside a steep edge they take in its tail.", "The rest of the states lies in shells that aren't named, such as most elements' outer s, or in no orbital, as between the atoms. Most metals' empty p shells aren't projected on, so their neighbours' counts and shares take in part of that weight.", "The empty d shell of Ca is projected on for the shares, and not for the counts.", "The d shell of Ca is wide enough to take in part of the neighbours' states, so its weight at the Fermi level can be too high.", "These states are calculated without spin–orbit coupling, which would split Bi 6p and In 5p."], "values": {"filled_shells": {"In 5s": {"electrons_per_atom": 1.2, "centre_eV": -6.34, "lower_mark_eV": -9.1, "upper_mark_eV": -3.2}, "In 5p": {"electrons_per_atom": 2.1, "centre_eV": null, "lower_mark_eV": null, "upper_mark_eV": -1.4}, "Bi 6s": {"electrons_per_atom": 1.7, "centre_eV": -11.28, "lower_mark_eV": -11.7, "upper_mark_eV": -8.7}, "Bi 6p": {"electrons_per_atom": 4.3, "centre_eV": -2.5, "lower_mark_eV": -4.7, "upper_mark_eV": -1.4}}, "states_at_the_fermi_level_per_eV_per_atom": 0.061, "mean_states_per_eV_per_atom_in_ranges_from_the_fermi_level": {"−1.5 to 0 eV": 0.2, "−0.3 to 0 eV": 0.039, "0 to 0.3 eV": 0.17, "0 to 1.5 eV": 0.5}, "shares_at_the_fermi_level_percent": {"In 5p": 25, "In 5s": 23, "Ca 3d": 21, "Bi 6p": 17, "Bi 6s": 2, "the rest": 13}, "states_at_the_fermi_level_per_eV_per_atom_of_its_element": {"Ca 3d": 0.038, "In 5s": 0.042, "In 5p": 0.046, "Bi 6s": 0.003, "Bi 6p": 0.031}}, "structure": {"cell": {"a": 4.358, "b": 17.649, "c": 5.011}, "sites": [["Ca", "4c", 0, 0.1645, 0.25], ["In", "4c", 0, 0.9637, 0.25], ["Bi", "4c", 0, 0.3477, 0.25]], "relaxed_in": "r²SCAN+rVV10", "starting_structure": "a guess, made by putting other elements into another crystal's structure, and relaxing or resizing it with learned potentials"}, "ground_state": {"method": "r²SCAN+rVV10", "program": "our DFT code", "energy_above_hull_meV_per_atom": 0, "magnetic_order": "none"}, "notes_on_the_results": {"notes": ["Part of In 5p lies far down, among the s bands, which pull its lower mark down to −9.3 eV, and can pull its centre too, which comes out at −3.45 eV, so neither is given as a value.", "Within 1.5 eV of the Fermi level the density of states, per eV and atom and averaged over about 0.1 eV, is highest (0.73) at +1.45 eV. Within 1.5 eV of the Fermi level it is lowest (0.037) at −0.20 eV.", "The remaining notes are on the crystal's structure and ground state.", "Spin–orbit coupling takes the ground state's density of states at the Fermi level from 0.06 to 0.08 per eV per atom."]}, "run_times": {"this_property": ["Our DFT code, r²SCAN+rVV10 single point with density of states, 2 runs (6 atoms, 567 k-points, 3,328-point k-mesh for the density of states): 27 to 32 s each on 16 vCPUs (AMD EPYC).", "Of these, the runs added for the analysis of the shells (methods run: r²SCAN+rVV10) used 7.2 vCPU-minutes.", "Of these, the runs added for the analysis of the Fermi level (methods run: r²SCAN+rVV10) used 8.5 vCPU-minutes.", "A calculation may also rest on runs that weren't added for it."]}}